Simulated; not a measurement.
{"title": "Ordered monolayers of R–SiMe₂(NMe₂) (R = phenyl) on hydroxylated monoclinic HfO₂(-111), with 2.3 terminal OH and 2.3 bridging OH per nm²", "method": "Plane-wave PAW DFT in VASP 6.6.1, at 0 K with no vibrations. rev-vdW-DF2 relaxed the structures, and r²SCAN+rVV10, optB88-vdW and BEEF-vdW are single points on those. The three vdW-DFs use VASP's recommended PAW datasets at 500 eV, and r²SCAN+rVV10 harder ones at 600 eV. The single points have real-space projectors, a dipole correction and on a metal a finer mesh of k-points than the relaxations. Smearing is Gaussian, of 0.15 eV on a metal and otherwise 0.03, and energies are extrapolated to none. At each density, rigid molecules with extended chains were packed from random starts, the learned potential PET-MAD-S with D3 relaxed and varied the best of those, and DFT relaxed the lowest few. The free molecule is the lowest of up to four conformers, with its chain extended.", "known_errors": "This kind of calculation missed our marks against measured monolayers, each of which was compared at its measured density, or else at the one with the lowest energy per molecule. For 33 layers the change of work function was off by 0.5 to 0.6 eV (69 to 87%, by the functional), mostly too negative, which is about as poor as guessing one value. Only 8 of those were measured from a clean face, and there rev-vdW-DF2 was off by 0.4 eV (56%). The tilts of 22 were off by 23° (109%), mostly too large. The thicknesses of 13 were off by 18%, and the densities of 18 by 19%, both mostly too small. The energies are unchecked. A second, harder search of 55 random layers found a packing over 0.1 eV lower for 3 of them, by up to 0.3 eV (16%). It moved their changes of work function, which depend strongly on the packing, by about 0.14 eV (12%) on average, and by up to 1.6 eV. Finer k-points moved 16 layers' energies by at most 0.02 eV (0.3% on average). The layer is a perfect crystal with at most three molecules in its cell, on a flat face. So small a cell can space the heads unevenly, which overstates a layer's crowding. A real layer has disordered chains, domains and pinholes, and may rebuild the face, as thiolates do on Cu, Ag and Au by binding adatoms. The search started from the stated form of the head, with acidic protons free to move, so another form may be lower. No barrier to forming the layer, or to its falling apart, was calculated. The energies leave out the entropy that a gas loses on binding, and any solvent, so they don't by themselves say which density forms. ", "face": {"name": "hydroxylated monoclinic HfO₂(-111), with 2.3 terminal OH and 2.3 bridging OH per nm²", "made": "The slab was cut from the bulk crystal, with 3 trilayers, of which the lowest is held. Water was split on it, at places that were sought with the learned potential PET-MAD and ranked in r²SCAN+rVV10. Its back has the same ending, which is held too. It keeps the lattice constants of r²SCAN+rVV10, and was relaxed again in each layer's own cell.", "caveat": "A terminal OH can lean over to bridge two Hf at almost no change of energy, so an adsorbate can move it. On the like face of ZrO₂ every OH is bridging."}, "molecule": {"formula": "C₁₀H₁₇NSi", "smiles": "CN(C)[Si](C)(C)c1ccccc1", "R": "phenyl"}, "equation": "O–H* + R–SiMe₂(NMe₂) → O–SiMe₂R* + HNMe₂", "notation": "* marks what is on the face, and a negative energy is downhill from the clean face and the gas. A tilt is from the face's normal, and the thickness runs from the clean face's highest atom to each molecule's highest, both other than H, and is averaged over the cell's molecules. The change of work function is that of the vacuum level over the face, against that under the slab. It leaves out band bending.", "layers": [{"molecules_per_nm²": 2.29, "area_per_molecule_Å²": 43.7, "molecules_in_the_cell": 1, "k_points": "3×3", "energy_of_the_equation_per_molecule_eV": {"rev-vdW-DF2": -1.17, "r²SCAN+rVV10": -1.28, "optB88-vdW": -1.42, "BEEF-vdW": -1.17}, "energy_per_area_in_rev-vdW-DF2_eV_per_nm²": -2.7, "change_of_work_function_eV": {"rev-vdW-DF2": -0.18, "r²SCAN+rVV10": -0.16, "optB88-vdW": -0.18, "BEEF-vdW": -0.16}, "tilt_of_each_tail_degrees": [52], "thickness_Å": 4.5, "each_molecule's_bonds_to_the_face_Å": ["Si–O 1.65"], "packings_relaxed_with_the_potential": 77, "DFT's_other_packings_above_it_eV_per_molecule": [0.01, 0.11]}], "structure_of_one_layer": {"molecules_per_nm²": 2.29, "cell_Å": [[6.265, 3.678, 0.0], [-5.605, 3.678, 0.0], [0.0, 0.0, 36.0]], "atoms_Å": ["O 0.93 4.41 1.55 held", "H 0.15 4.44 1.00 held", "O -4.04 3.06 2.19 held", "H 1.71 6.00 1.79 held", "O 4.99 4.11 2.72 held", "O -1.43 4.20 2.89 held", "Hf -2.37 2.31 3.26 held", "O 1.74 1.99 3.31 held", "Hf 3.76 2.56 3.47 held", "Hf 0.65 3.84 3.48 held", "O 2.65 4.37 3.53 held", "Hf 0.51 0.41 3.79 held", "O 0.21 5.79 4.19 held", "O -0.56 2.25 4.38 held", "O -3.37 3.20 4.73 held", "O 3.70 2.77 5.44", "O 1.01 3.83 5.79", "O 0.21 0.30 5.94", "Hf -0.12 5.66 6.30", "Hf -0.27 2.28 6.55", "O -1.38 4.09 6.62", "Hf -3.36 3.49 6.75", "O -2.25 1.68 6.68", "Hf 2.75 3.79 7.00", "O 1.77 1.79 7.36", "O 1.63 5.63 7.51", "O 4.54 3.01 7.85", "O -0.27 2.53 8.59", "O -3.07 3.53 8.93", "O 2.41 3.64 9.11", "Hf 1.47 1.67 9.51", "O -0.02 5.05 9.71", "Hf 1.99 5.60 9.82", "Hf 4.49 3.20 9.83", "O -5.36 3.77 10.01", "Hf -1.26 3.46 10.05", "O -2.20 1.55 10.37", "O -2.35 5.33 10.60", "O 0.42 2.70 11.13", "H 0.94 3.43 11.57", "O 1.70 5.17 11.76", "Si 1.64 5.88 13.25", "C 0.17 7.04 13.33", "C 3.22 6.86 13.52", "C 1.47 4.50 14.51", "C 0.20 3.98 14.84", "C 0.06 2.89 15.70", "C 1.20 2.29 16.25", "C 2.46 2.79 15.95", "C 2.59 3.89 15.10", "H 0.08 7.48 14.33", "H 0.29 7.87 12.62", "H -0.79 6.52 13.11", "H 4.12 6.24 13.36", "H 3.26 7.72 12.83", "H 3.27 7.27 14.54", "H -0.70 4.44 14.41", "H -0.93 2.51 15.94", "H 1.09 1.43 16.93", "H 3.35 2.33 16.39", "H 3.59 4.27 14.87"]}, "run_times": ["rev-vdW-DF2 relaxation of a molecule in VASP, with the learned potential PET-MAD-S choosing the steps, 2 runs (29 atoms): 365 to 416 s each on 32 vCPUs (AMD EPYC).", "single points of a molecule in VASP, in rev-vdW-DF2, optB88-vdW, BEEF-vdW (29 atoms): 282 s on 32 vCPUs (AMD EPYC).", "single points of a molecule in VASP, in r²SCAN+rVV10 (29 atoms): 489 s on 32 vCPUs (AMD EPYC).", "rev-vdW-DF2 relaxation of a molecule in VASP, with the learned potential PET-MAD-S choosing the steps (10 atoms): 458 s on 8 vCPUs (AMD EPYC).", "single points of a molecule in VASP, in rev-vdW-DF2, optB88-vdW, BEEF-vdW (10 atoms): 708 s on 8 vCPUs (AMD EPYC).", "single points of a molecule in VASP, in r²SCAN+rVV10 (10 atoms): 599 s on 8 vCPUs (AMD EPYC).", "search over packings with the learned potential PET-MAD-S and D3 (61 atoms): 324 s on 16 vCPUs (Intel Xeon).", "rev-vdW-DF2 relaxation in VASP, with the learned potential PET-MAD-S choosing the steps, 3 runs (61 atoms): 321 to 406 s each on 32 vCPUs (AMD EPYC, Intel Xeon).", "rev-vdW-DF2 relaxation in VASP, with the learned potential PET-MAD-S choosing the steps, 2 runs (42 atoms): 462 to 740 s each on 16 vCPUs (AMD EPYC).", "single points in VASP, in rev-vdW-DF2, optB88-vdW, BEEF-vdW (61 atoms): 293 s on 32 vCPUs (Intel Xeon).", "single points in VASP, in r²SCAN+rVV10, 2 runs (42 to 61 atoms): 563 to 678 s each on 32 vCPUs (AMD EPYC).", "single points in VASP, in rev-vdW-DF2, with spin (61 atoms): 372 s on 32 vCPUs (AMD EPYC).", "single points in VASP, in rev-vdW-DF2, optB88-vdW, BEEF-vdW (42 atoms): 939 s on 16 vCPUs (AMD EPYC)."]}